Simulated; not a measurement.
{"series": "Guests in V₂AlC, between the sites", "what_changes": "the guest", "about": "These values are gathered from the members' own records, and the series may have further members that aren't given here. A pair of members is compared in the methods that have both. The methods disagree on it if two put it in opposite orders, each by more than any stated margin, and it's otherwise too close to tell if one is within that margin. Signs are counted likewise. A percentage is null where the mean size is within the margin. Agreement between methods doesn't show that they're right.", "quantities": [{"quantity": "the solution energy from the guest's element, in eV", "methods_and_checks": ["Calculated in the DFT code at 0 K, at r²SCAN's structures, which began from a learned potential's search. The other methods are single points. These solution energies haven't been checked against measurements."], "members": [{"member": "Li", "r²SCAN": 2.73, "PBEsol": 2.66, "RPBE": 2.6, "optB86b-vdW": 2.58}, {"member": "Be", "r²SCAN": 1.91, "PBEsol": 1.92, "RPBE": 1.83, "optB86b-vdW": 1.81}, {"member": "Na", "r²SCAN": 6.41, "PBEsol": 6.31, "RPBE": 6.11, "optB86b-vdW": 6.09}, {"member": "Mg", "note": "In its lowest form the guest has taken a host atom's site, and pushed that atom out.", "r²SCAN": 4.68, "PBEsol": 4.64, "RPBE": 4.39, "optB86b-vdW": 4.43}, {"member": "Si", "r²SCAN": 3.11, "PBEsol": 2.86, "RPBE": 2.87, "optB86b-vdW": 2.83}, {"member": "Ti", "note": "In its lowest form the guest has taken a host atom's site, and pushed that atom out.", "r²SCAN": 3.58, "PBEsol": 3.72, "RPBE": 3.49, "optB86b-vdW": 3.47}, {"member": "Cr", "r²SCAN": 4.2, "PBEsol": 4.06, "RPBE": 3.84, "optB86b-vdW": 3.85}, {"member": "Mn", "r²SCAN": 3.5, "PBEsol": 3.42, "RPBE": 3.21, "optB86b-vdW": 3.22}, {"member": "Fe", "r²SCAN": 3.12, "PBEsol": 2.9, "RPBE": 2.81, "optB86b-vdW": 2.77}, {"member": "Co", "r²SCAN": 2.34, "PBEsol": 2.09, "RPBE": 2.04, "optB86b-vdW": 1.98}, {"member": "Ni", "r²SCAN": 1.45, "PBEsol": 1.43, "RPBE": 1.38, "optB86b-vdW": 1.34}, {"member": "Cu", "r²SCAN": 2.09, "PBEsol": 2.08, "RPBE": 2.06, "optB86b-vdW": 2.01}, {"member": "Zn", "r²SCAN": 2.8, "PBEsol": 2.76, "RPBE": 2.79, "optB86b-vdW": 2.68}, {"member": "Ga", "r²SCAN": 3.13, "PBEsol": 3.02, "RPBE": 3.07, "optB86b-vdW": 2.96}, {"member": "Ge", "r²SCAN": 3.63, "PBEsol": 3.37, "RPBE": 3.45, "optB86b-vdW": 3.32}, {"member": "Nb", "note": "In its lowest form the guest has taken a host atom's site, and pushed that atom out.", "r²SCAN": 4.21, "PBEsol": 4.3, "RPBE": 3.99, "optB86b-vdW": 4.06}, {"member": "Mo", "note": "In its lowest form the guest has taken a host atom's site, and pushed that atom out.", "r²SCAN": 4.53, "PBEsol": 4.53, "RPBE": 4.25, "optB86b-vdW": 4.3}, {"member": "Ru", "r²SCAN": 2.96, "PBEsol": 3.08, "RPBE": 2.78, "optB86b-vdW": 2.87}, {"member": "Rh", "r²SCAN": 2.07, "PBEsol": 2.17, "RPBE": 1.92, "optB86b-vdW": 2.03}, {"member": "Pd", "r²SCAN": 2.06, "PBEsol": 2.02, "RPBE": 1.91, "optB86b-vdW": 1.94}, {"member": "Ag", "r²SCAN": 3.97, "PBEsol": 3.73, "RPBE": 3.76, "optB86b-vdW": 3.69}, {"member": "Cd", "note": "In its lowest form the guest has taken a host atom's site, and pushed that atom out.", "r²SCAN": 4.82, "PBEsol": 4.63, "RPBE": 4.57, "optB86b-vdW": 4.49}, {"member": "In", "note": "In its lowest form the guest has taken a host atom's site, and pushed that atom out.", "r²SCAN": 4.43, "PBEsol": 4.31, "RPBE": 4.3, "optB86b-vdW": 4.21}, {"member": "Sn", "note": "In its lowest form the guest has taken a host atom's site, and pushed that atom out.", "r²SCAN": 4.25, "PBEsol": 4.06, "RPBE": 4.03, "optB86b-vdW": 3.96}, {"member": "Sb", "note": "In its lowest form the guest has taken a host atom's site, and pushed that atom out.", "r²SCAN": 4.49, "PBEsol": 4.17, "RPBE": 4.21, "optB86b-vdW": 4.1}, {"member": "Ta", "note": "In its lowest form the guest has taken a host atom's site, and pushed that atom out.", "r²SCAN": 4.15, "PBEsol": 4.25, "RPBE": 3.96, "optB86b-vdW": 4.02}, {"member": "W", "note": "In its lowest form the guest has taken a host atom's site, and pushed that atom out.", "r²SCAN": 4.77, "PBEsol": 4.78, "RPBE": 4.51, "optB86b-vdW": 4.54}, {"member": "Re", "r²SCAN": 4.12, "PBEsol": 4.23, "RPBE": 3.92, "optB86b-vdW": 3.97}, {"member": "Os", "r²SCAN": 3.38, "PBEsol": 3.53, "RPBE": 3.21, "optB86b-vdW": 3.27}, {"member": "Ir", "r²SCAN": 2.32, "PBEsol": 2.48, "RPBE": 2.17, "optB86b-vdW": 2.25}, {"member": "Pt", "r²SCAN": 1.66, "PBEsol": 1.78, "RPBE": 1.55, "optB86b-vdW": 1.64}, {"member": "Au", "r²SCAN": 3.06, "PBEsol": 2.95, "RPBE": 2.89, "optB86b-vdW": 2.89}], "agreement": {"margin": 0.05, "PBEsol against r²SCAN": {"on_each_member's_sign": {"agree": 32, "disagree": 0}, "on_each_pair's_order": {"agree": 459, "disagree": 14, "too_close_to_tell": 23}, "mean_difference": -0.0528, "mean_absolute_difference_as_percent_of_the_mean_size": 3.6, "mean_absolute_difference_in_changes_between_members_as_percent_of_their_mean_size": 12.6}, "RPBE against r²SCAN": {"on_each_member's_sign": {"agree": 32, "disagree": 0}, "on_each_pair's_order": {"agree": 470, "disagree": 3, "too_close_to_tell": 23}, "mean_difference": -0.189, "mean_absolute_difference_as_percent_of_the_mean_size": 5.5, "mean_absolute_difference_in_changes_between_members_as_percent_of_their_mean_size": 8.0}, "optB86b-vdW against r²SCAN": {"on_each_member's_sign": {"agree": 32, "disagree": 0}, "on_each_pair's_order": {"agree": 465, "disagree": 5, "too_close_to_tell": 26}, "mean_difference": -0.199, "mean_absolute_difference_as_percent_of_the_mean_size": 5.8, "mean_absolute_difference_in_changes_between_members_as_percent_of_their_mean_size": 9.5}}}, {"quantity": "the migration barrier as an interstitial, along the easiest direction, in eV", "methods_and_checks": ["Calculated in the DFT code at 0 K, at r²SCAN's structures, which began from a learned potential's search. The other methods are single points. Interstitials' barriers in compounds haven't been checked against measurements."], "members": [{"member": "Li", "note": "Its own record lists a doubt.", "r²SCAN": 0.72, "PBEsol": 0.71, "RPBE": 0.63, "optB86b-vdW": 0.67}, {"member": "Be", "r²SCAN": 1.04, "PBEsol": 0.99, "RPBE": 0.93, "optB86b-vdW": 0.96}, {"member": "Na", "r²SCAN": 0.19, "PBEsol": 0.14, "RPBE": 0.22, "optB86b-vdW": 0.14}, {"member": "Mg", "note": "In its lowest form the guest has taken a host atom's site, and pushed that atom out. Its own record lists a doubt.", "r²SCAN": 0.44, "PBEsol": 0.38, "RPBE": 0.42, "optB86b-vdW": 0.38}, {"member": "Si", "r²SCAN": 0.38, "PBEsol": 0.35, "RPBE": 0.34, "optB86b-vdW": 0.34}, {"member": "Ti", "note": "In its lowest form the guest has taken a host atom's site, and pushed that atom out.", "r²SCAN": 1.41, "PBEsol": 1.17, "RPBE": 1.2, "optB86b-vdW": 1.2}, {"member": "Cr", "r²SCAN": 0.48, "PBEsol": 0.46, "RPBE": 0.45, "optB86b-vdW": 0.46}, {"member": "Mn", "r²SCAN": 0.2, "PBEsol": 0.35, "RPBE": 0.28, "optB86b-vdW": 0.34}, {"member": "Fe", "r²SCAN": 0.33, "PBEsol": 0.27, "RPBE": 0.24, "optB86b-vdW": 0.25}, {"member": "Co", "r²SCAN": 0.42, "PBEsol": 0.44, "RPBE": 0.39, "optB86b-vdW": 0.4}, {"member": "Ni", "r²SCAN": 0.76, "PBEsol": 0.72, "RPBE": 0.65, "optB86b-vdW": 0.69}, {"member": "Cu", "r²SCAN": 0.75, "PBEsol": 0.72, "RPBE": 0.63, "optB86b-vdW": 0.68}, {"member": "Zn", "r²SCAN": 0.48, "PBEsol": 0.46, "RPBE": 0.38, "optB86b-vdW": 0.42}, {"member": "Ga", "r²SCAN": 0.26, "PBEsol": 0.24, "RPBE": 0.17, "optB86b-vdW": 0.2}, {"member": "Ge", "r²SCAN": 0.23, "PBEsol": 0.2, "RPBE": 0.16, "optB86b-vdW": 0.17}, {"member": "Nb", "note": "In its lowest form the guest has taken a host atom's site, and pushed that atom out.", "r²SCAN": 1.54, "PBEsol": 1.35, "RPBE": 1.34, "optB86b-vdW": 1.34}, {"member": "Mo", "note": "In its lowest form the guest has taken a host atom's site, and pushed that atom out.", "r²SCAN": 0.89, "PBEsol": 0.79, "RPBE": 0.74, "optB86b-vdW": 0.76}, {"member": "Ru", "r²SCAN": 0.42, "PBEsol": 0.41, "RPBE": 0.37, "optB86b-vdW": 0.41}, {"member": "Rh", "r²SCAN": 0.26, "PBEsol": 0.25, "RPBE": 0.24, "optB86b-vdW": 0.23}, {"member": "Pd", "r²SCAN": 0.47, "PBEsol": 0.44, "RPBE": 0.41, "optB86b-vdW": 0.41}, {"member": "Ag", "r²SCAN": 0.31, "PBEsol": 0.31, "RPBE": 0.24, "optB86b-vdW": 0.26}, {"member": "Cd", "note": "In its lowest form the guest has taken a host atom's site, and pushed that atom out.", "r²SCAN": 0.27, "PBEsol": 0.21, "RPBE": 0.32, "optB86b-vdW": 0.26}, {"member": "In", "note": "In its lowest form the guest has taken a host atom's site, and pushed that atom out.", "r²SCAN": 1.01, "PBEsol": 0.94, "RPBE": 0.99, "optB86b-vdW": 0.96}, {"member": "Sn", "note": "In its lowest form the guest has taken a host atom's site, and pushed that atom out.", "r²SCAN": 1.37, "PBEsol": 1.35, "RPBE": 1.31, "optB86b-vdW": 1.33}, {"member": "Sb", "note": "In its lowest form the guest has taken a host atom's site, and pushed that atom out.", "r²SCAN": 1.55, "PBEsol": 1.55, "RPBE": 1.46, "optB86b-vdW": 1.52}, {"member": "Ta", "note": "In its lowest form the guest has taken a host atom's site, and pushed that atom out.", "r²SCAN": 1.86, "PBEsol": 1.66, "RPBE": 1.63, "optB86b-vdW": 1.63}, {"member": "W", "note": "In its lowest form the guest has taken a host atom's site, and pushed that atom out. Its own record lists a doubt.", "r²SCAN": 1.21, "PBEsol": 1.09, "RPBE": 1.03, "optB86b-vdW": 1.05}, {"member": "Re", "r²SCAN": 0.77, "PBEsol": 0.72, "RPBE": 0.67, "optB86b-vdW": 0.69}, {"member": "Os", "r²SCAN": 0.66, "PBEsol": 0.63, "RPBE": 0.57, "optB86b-vdW": 0.63}, {"member": "Ir", "r²SCAN": 0.17, "PBEsol": 0.17, "RPBE": 0.15, "optB86b-vdW": 0.18}, {"member": "Pt", "r²SCAN": 0.34, "PBEsol": 0.31, "RPBE": 0.3, "optB86b-vdW": 0.28}, {"member": "Au", "r²SCAN": 0.31, "PBEsol": 0.3, "RPBE": 0.25, "optB86b-vdW": 0.25}], "agreement": {"margin": 0.05, "PBEsol against r²SCAN": {"on_each_member's_sign": {"agree": 32, "disagree": 0}, "on_each_pair's_order": {"agree": 428, "disagree": 4, "too_close_to_tell": 64}, "mean_difference": -0.0444, "mean_absolute_difference_as_percent_of_the_mean_size": 8.2, "mean_absolute_difference_in_changes_between_members_as_percent_of_their_mean_size": 13.3}, "RPBE against r²SCAN": {"on_each_member's_sign": {"agree": 32, "disagree": 0}, "on_each_pair's_order": {"agree": 425, "disagree": 2, "too_close_to_tell": 69}, "mean_difference": -0.0747, "mean_absolute_difference_as_percent_of_the_mean_size": 12.6, "mean_absolute_difference_in_changes_between_members_as_percent_of_their_mean_size": 15.2}, "optB86b-vdW against r²SCAN": {"on_each_member's_sign": {"agree": 32, "disagree": 0}, "on_each_pair's_order": {"agree": 425, "disagree": 7, "too_close_to_tell": 64}, "mean_difference": -0.0628, "mean_absolute_difference_as_percent_of_the_mean_size": 10.7, "mean_absolute_difference_in_changes_between_members_as_percent_of_their_mean_size": 13.2}}}]}